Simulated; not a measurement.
{"series": "Substitution in water of C[Si](C)(C)O[Si](C)(C)[O:2][Si:1](C)(C)C, with 3 further water molecules", "what_changes": "the etchant", "about": "These values are gathered from the members' own records, and the series may have further members that aren't given here. A pair of members is compared in the methods that have both. The methods disagree on it if two put it in opposite orders, each by more than any stated margin, and it's otherwise too close to tell if one is within that margin. Signs are counted likewise. A percentage is null where the mean size is within the margin. Agreement between methods doesn't show that they're right.", "quantities": [{"quantity": "the free-energy barrier at 25 °C, in kJ/mol, as the largest rise from the separate reactants, their complex or an intermediate", "methods_and_checks": ["Each cluster is a free molecule, whose name gives the bond that breaks after a dash, or as atoms 1 and 2 of its SMILES, and one step's rate isn't a film's etch rate. The functionals' values are def2-TZVPD single points by PySCF 2.15.1, in SMD water unless another continuum is named, on B3LYP-D4's structures, which a learned potential proposed, and with B3LYP-D4's vibrations. Any CCSD(T) is Psi4 1.11's DLPNO, with MP2's correction to the basis limit and ωB97M-V's solvation. The separate reactants are the cluster alone, and the etchant with its waters, each at 1 mol/L but for water, which is pure. Every method's barrier is along the path whose top is the lowest found by ωB97M-V, though it may start from a minimum beside that path, and every method's highest free energy is on that same path, which needn't be the lowest by the other methods. These calculations missed their check against measurements. ωB97M-V's barriers are 13 kJ/mol (17%) off on average for molecules in water, and order 49 of 53 clearly different pairs rightly, but its differences are about as far off as the measured ones are large. Against films' etch rates it's 27 kJ/mol (30%) off for Si, Ge and their compounds, and 44 (54%) too low for metals' oxides. It orders only 24 of 35 clear pairs of films rightly, and wrongly makes nitride faster than silica in dilute HF, and Ge slower than Si in H₂O₂.", "Water's own path also runs in such a bath, so a barrier above water's doesn't mean that this etchant slows the step.", {"for": ["H₃O⁺ (hydrolysis)"], "about": "H₃O⁺ has to stay beside the bond, and one of its own few waters attacks, so its barrier is probably higher than in a bath. "}], "members": [{"member": "OH⁻", "note": "Associative.", "ωB97M-V": 83.6, "PBE0-D3(BJ)": 96.3, "r²SCAN-D4": 88.5, "LC-ωPBE-D3(BJ)": 97.4, "ωB97M-V in C-PCM": 85.7}, {"member": "H₃O⁺ (hydrolysis)", "note": "Direct.", "PBE0-D3(BJ)": 92.1, "r²SCAN-D4": 94.7, "LC-ωPBE-D3(BJ)": 89.0, "ωB97M-V in C-PCM": 86.1}]}, {"quantity": "the path's highest free energy above the separate reactants at 25 °C, in kJ/mol", "methods_and_checks": ["Each cluster is a free molecule, whose name gives the bond that breaks after a dash, or as atoms 1 and 2 of its SMILES, and one step's rate isn't a film's etch rate. The functionals' values are def2-TZVPD single points by PySCF 2.15.1, in SMD water unless another continuum is named, on B3LYP-D4's structures, which a learned potential proposed, and with B3LYP-D4's vibrations. Any CCSD(T) is Psi4 1.11's DLPNO, with MP2's correction to the basis limit and ωB97M-V's solvation. The separate reactants are the cluster alone, and the etchant with its waters, each at 1 mol/L but for water, which is pure. Every method's barrier is along the path whose top is the lowest found by ωB97M-V, though it may start from a minimum beside that path, and every method's highest free energy is on that same path, which needn't be the lowest by the other methods. These calculations missed their check against measurements. ωB97M-V's barriers are 13 kJ/mol (17%) off on average for molecules in water, and order 49 of 53 clearly different pairs rightly, but its differences are about as far off as the measured ones are large. Against films' etch rates it's 27 kJ/mol (30%) off for Si, Ge and their compounds, and 44 (54%) too low for metals' oxides. It orders only 24 of 35 clear pairs of films rightly, and wrongly makes nitride faster than silica in dilute HF, and Ge slower than Si in H₂O₂.", "Water's own path also runs in such a bath, so a barrier above water's doesn't mean that this etchant slows the step.", {"for": ["H₃O⁺ (hydrolysis)"], "about": "H₃O⁺ has to stay beside the bond, and one of its own few waters attacks, so its barrier is probably higher than in a bath. "}], "members": [{"member": "OH⁻", "ωB97M-V": 83.6, "PBE0-D3(BJ)": 96.3, "r²SCAN-D4": 88.5, "LC-ωPBE-D3(BJ)": 97.4, "ωB97M-V in C-PCM": 85.7}, {"member": "H₃O⁺ (hydrolysis)", "PBE0-D3(BJ)": 92.1, "r²SCAN-D4": 94.7, "LC-ωPBE-D3(BJ)": 89.0, "ωB97M-V in C-PCM": 86.1}]}]}